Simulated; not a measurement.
{"series": "Reactions of HfH3(CH3O) in the gas: exchange at Hf–CH3O", "what_changes": "the other molecule", "about": "These values are gathered from the members' own records, and the series may have further members that aren't given here. A pair of members is compared in the methods that have both. The methods disagree on it if two put it in opposite orders, each by more than any stated margin, and it's otherwise too close to tell if one is within that margin. Signs are counted likewise. A percentage is null where the mean size is within the margin. Agreement between methods doesn't show that they're right.", "quantities": [{"quantity": "the reaction's enthalpy at 298 K, in kJ/mol", "methods_and_checks": ["Single points in def2-TZVPD in PySCF, on ωB97X-D3(BJ) structures (or in a few cases ωB97X-V's) that the learned potential OrbMol-v2 proposed, with harmonic thermal terms. Each is one reaction of free molecules in the gas, which was listed by rule, and the pair may react faster in another way. Against measurements on small molecules, ωB97M-V missed three of our five marks. Its reaction enthalpies are off by 7 kJ/mol on average (8%) in 27 cases with no transition metal, which passed, and by 20 (24%) in 14 with one, which missed. Its 16 rates of abstraction are off threefold on average, which passed. Its 12 other rates are off twentyfold, and their changes between like cases by 106%, which missed. The worst are its only two of transition metals: Ti(NMe2)4 with NH3 is ten million times too slow, for no known reason, and Fe(CO)4 with H2, which changes spin, 20,000 times too fast. Its 20 activation energies are off by 7 kJ/mol (42%), which missed. In that order CCSD(T), which lacks that Ti case, is off by 6%, 16%, elevenfold, eightfold and 21%. Four more cases have no calculated rate. Nearly all the rates are of silanes and germanes, and none is of Mo, W, Ru, Rh or Ir, nor of an exchange between centres, a silylation, an addition to an oxo or a transfer of O."], "members": [{"member": "HfH3(CH3O) + AlH3 → HfH4 + AlH2(CH3O)", "note": "Its own record has doubts.", "ωB97M-V": 85.3, "PW6B95-D3(BJ)": 88.0, "PBE0-D3(BJ)": 88.2, "r²SCAN-D4": 88.2}, {"member": "HfH3(CH3O) + BH3 → HfH4 + BH2OCH3", "note": "Its own record has doubts.", "ωB97M-V": 66.8, "PW6B95-D3(BJ)": 65.9, "PBE0-D3(BJ)": 65.4, "r²SCAN-D4": 70.8}, {"member": "HfH3(CH3O) + H2 → HfH4 + CH3OH", "ωB97M-V": 214.4, "PW6B95-D3(BJ)": 218.2, "PBE0-D3(BJ)": 211.1, "r²SCAN-D4": 225.2}, {"member": "HfH3(CH3O) + SiH4 → HfH4 + SiH3OCH3", "ωB97M-V": 138.6, "PW6B95-D3(BJ)": 143.3, "PBE0-D3(BJ)": 142.9, "r²SCAN-D4": 146.1}], "agreement": {"margin": 4.0, "all methods": {"on_each_member's_sign": {"agree": 4, "disagree": 0}, "on_each_pair's_order": {"agree": 6, "disagree": 0}}, "PW6B95-D3(BJ) against ωB97M-V": {"on_each_member's_sign": {"agree": 4, "disagree": 0}, "on_each_pair's_order": {"agree": 6, "disagree": 0}, "mean_difference": 2.58, "mean_absolute_difference_as_percent_of_the_mean_size": 2.4, "mean_absolute_difference_in_changes_between_members_as_percent_of_their_mean_size": 3.6}, "PBE0-D3(BJ) against ωB97M-V": {"on_each_member's_sign": {"agree": 4, "disagree": 0}, "on_each_pair's_order": {"agree": 6, "disagree": 0}, "mean_difference": 0.625, "mean_absolute_difference_as_percent_of_the_mean_size": 2.4, "mean_absolute_difference_in_changes_between_members_as_percent_of_their_mean_size": 5.5}, "r²SCAN-D4 against ωB97M-V": {"on_each_member's_sign": {"agree": 4, "disagree": 0}, "on_each_pair's_order": {"agree": 6, "disagree": 0}, "mean_difference": 6.3, "mean_absolute_difference_as_percent_of_the_mean_size": 5.0, "mean_absolute_difference_in_changes_between_members_as_percent_of_their_mean_size": 5.5}}}, {"quantity": "the enthalpy of the fastest path's highest saddle over the free reactants at 298 K, in kJ/mol", "methods_and_checks": ["Single points in def2-TZVPD in PySCF, on ωB97X-D3(BJ) structures (or in a few cases ωB97X-V's) that the learned potential OrbMol-v2 proposed, with harmonic thermal terms. Each is one reaction of free molecules in the gas, which was listed by rule, and the pair may react faster in another way. Against measurements on small molecules, ωB97M-V missed three of our five marks. Its reaction enthalpies are off by 7 kJ/mol on average (8%) in 27 cases with no transition metal, which passed, and by 20 (24%) in 14 with one, which missed. Its 16 rates of abstraction are off threefold on average, which passed. Its 12 other rates are off twentyfold, and their changes between like cases by 106%, which missed. The worst are its only two of transition metals: Ti(NMe2)4 with NH3 is ten million times too slow, for no known reason, and Fe(CO)4 with H2, which changes spin, 20,000 times too fast. Its 20 activation energies are off by 7 kJ/mol (42%), which missed. In that order CCSD(T), which lacks that Ti case, is off by 6%, 16%, elevenfold, eightfold and 21%. Four more cases have no calculated rate. Nearly all the rates are of silanes and germanes, and none is of Mo, W, Ru, Rh or Ir, nor of an exchange between centres, a silylation, an addition to an oxo or a transfer of O."], "members": [{"member": "HfH3(CH3O) + AlH3 → HfH4 + AlH2(CH3O)", "note": "Its own record has doubts.", "ωB97M-V": -51.0, "PW6B95-D3(BJ)": -60.7, "PBE0-D3(BJ)": -59.4, "r²SCAN-D4": -58.4}, {"member": "HfH3(CH3O) + SiH4 → HfH4 + SiH3OCH3", "ωB97M-V": 69.9, "PW6B95-D3(BJ)": 66.5, "PBE0-D3(BJ)": 64.5, "r²SCAN-D4": 66.6}], "agreement": {"margin": 4.0, "all methods": {"on_each_member's_sign": {"agree": 2, "disagree": 0}, "on_each_pair's_order": {"agree": 1, "disagree": 0}}, "PW6B95-D3(BJ) against ωB97M-V": {"on_each_member's_sign": {"agree": 2, "disagree": 0}, "on_each_pair's_order": {"agree": 1, "disagree": 0}, "mean_difference": -6.55, "mean_absolute_difference_as_percent_of_the_mean_size": 10.8, "mean_absolute_difference_in_changes_between_members_as_percent_of_their_mean_size": 5.2}, "PBE0-D3(BJ) against ωB97M-V": {"on_each_member's_sign": {"agree": 2, "disagree": 0}, "on_each_pair's_order": {"agree": 1, "disagree": 0}, "mean_difference": -6.9, "mean_absolute_difference_as_percent_of_the_mean_size": 11.4, "mean_absolute_difference_in_changes_between_members_as_percent_of_their_mean_size": 2.5}, "r²SCAN-D4 against ωB97M-V": {"on_each_member's_sign": {"agree": 2, "disagree": 0}, "on_each_pair's_order": {"agree": 1, "disagree": 0}, "mean_difference": -5.35, "mean_absolute_difference_as_percent_of_the_mean_size": 8.9, "mean_absolute_difference_in_changes_between_members_as_percent_of_their_mean_size": 3.4}}}]}